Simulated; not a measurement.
{"property": "energy of slip along a plane", "host": "CdS", "host_structure": "zinc-blende", "slip": "slip by 1/2[1 -1 0] on (1 1 1), in the glide set", "series": ["The slip by 1/2[1 -1 0] on (1 1 1), in the glide set in zinc-blende crystals", "Slip in zinc-blende CdS"], "definition": "It's the generalised stacking-fault energy: the excess over the perfect crystal, for each unit of area, as the crystal above a plane slips on that below. Its highest value is the unstable fault energy, and isn't a dislocation's Peierls barrier. On the straight path the atoms and the cell relax only along the normal. Its second half mirrors its first. On the free path they also relax sideways, at right angles to the vector. No atom relaxes along the vector, and the plane keeps its smallest cell, so a lower route may exist.", "method": "r²SCAN, with plane waves and PAW, in a leaning periodic cell of 12 atoms with no vacuum, and one slip plane in its 20 Å. The learned potential PET-MAD mapped 165 shifts, up to 1.4 Å to either side of the straight path. Its lowest route gave the free path's starts. The plane waves faded out smoothly about a cutoff of 390 eV, with Gaussian smearing of 0.05 eV, and energies are taken to zero width. It was relaxed on 7×7×1 (generalised) k-points, and its energy is on 11×11×1 (generalised). The DFT code's search for lower electronic states ran on each final structure, and included magnetic ones. HSE06, PBEsol and LDA repeated the highest points as single points on r²SCAN's structures, at 300, 300 and 300 eV. The structures were scaled by 0.991 for PBEsol and 0.980 for LDA, which brings the pure host to that functional's own volume. HSE06 took the coarser mesh, and its energies add r²SCAN's change from that to the finer one. There is no spin–orbit coupling, and no vibration or temperature. Neighbours are listed out to 3.10 Å, or to 1.22 times the nearest one's distance if that is more.", "known_errors": "The energy of slip hasn't been checked against measurements. Cells half as long again moved six curves' tops by 0.3% on average. A search on a wider grid, with about four times the points, found no lower unbroken path for any of 20 curves drawn at random.", "geometry_r2SCAN": {"vector_in_the_printed_cells_ang": [2.078, -3.599, 0.0], "its_length_ang": 4.156, "gap_between_the_atomic_planes_ang": 0.848}, "straight_path": {"highest_energy_mJ_per_m2": {"r2SCAN": 2148, "HSE06": 2150, "PBEsol": 2137, "LDA": 2311}, "agreement": "The methods agree on the sign. They span 174, or 8% of their mean size.", "its_share_of_the_vector": 0.5, "steepest_slope_r2SCAN_GPa": 18.83, "curve_r2SCAN": {"share_of_the_vector": [0.062, 0.125, 0.188, 0.25, 0.312, 0.375, 0.438, 0.5], "energy_mJ_per_m2": [174, 601, 1082, 1489, 1792, 1995, 2111, 2148], "restoring_stress_GPa": [12.79, 18.68, 17.52, 13.69, 9.67, 6.06, 2.89, 0.0], "expansion_along_the_normal_ang": [0.09, 0.29, 0.5, 0.68, 0.81, 0.89, 0.95, 0.96], "gap_on_the_mesh_eV": [1.9, 1.51, 1.0, 0.58, 0.28, 0.1, 0.02, 0.0], "shortest_distance_across_the_plane_ang": ["S–Cd 2.37", "S–Cd 2.28", "S–Cd 2.25", "S–Cd 2.24", "S–Cd 2.23", "S–Cd 2.23", "S–Cd 2.23", "S–Cd 2.23"]}, "at_the_highest_point_r2SCAN": {"on_the_coarser_mesh_mJ_per_m2": 2148, "nearest_inequivalent_atoms": [{"element": "S", "height_ang": -4.31, "neighbours_ang": "1 Cd at 2.504, 3 Cd at 2.560", "bader_charge_e": -0.92}, {"element": "Cd", "height_ang": -3.42, "neighbours_ang": "1 S at 2.478, 3 S at 2.560", "bader_charge_e": 0.98}, {"element": "S", "height_ang": -0.94, "neighbours_ang": "1 Cd at 2.228, 1 Cd at 2.478", "bader_charge_e": -0.85}, {"element": "Cd", "height_ang": 0.94, "neighbours_ang": "1 S at 2.228, 1 S at 2.444", "bader_charge_e": 0.79}, {"element": "S", "height_ang": 3.38, "neighbours_ang": "1 Cd at 2.444, 3 Cd at 2.564", "bader_charge_e": -0.92}, {"element": "Cd", "height_ang": 4.29, "neighbours_ang": "1 S at 2.503, 3 S at 2.564", "bader_charge_e": 0.94}], "cell_ang": [[4.156, 0.0, 0.0], [2.078, 3.599, 0.0], [-1.039, 1.8, 21.324]], "atoms_ang": ["Cd 2.078 1.200 0.521", "S 2.078 1.200 3.025", "Cd 4.156 2.400 3.930", "S 4.156 2.400 6.434", "Cd 2.078 3.599 7.326", "S 2.078 3.599 9.803", "Cd 1.039 2.999 11.681", "S 1.039 2.999 14.125", "Cd 3.117 4.199 15.028", "S 3.117 4.199 17.531", "Cd 3.117 1.800 18.437", "S 3.117 1.800 20.941"]}}, "free_path": {"highest_energy_mJ_per_m2": {"r2SCAN": 613, "HSE06": 591, "PBEsol": 631, "LDA": 702}, "agreement": "The methods agree on the sign. They span 111, or 18% of their mean size.", "its_share_of_the_vector": 0.25, "curve_r2SCAN": {"share_of_the_vector": [0.062, 0.125, 0.188, 0.25, 0.312, 0.375, 0.438, 0.5, 0.562, 0.625, 0.688, 0.75, 0.812, 0.875, 0.938], "energy_mJ_per_m2": [150, 395, 559, 613, 556, 389, 140, -11.4, 140, 389, 556, 613, 559, 395, 150], "restoring_stress_GPa": [9.52, 8.36, 4.24, -0.02, -4.32, -8.45, -9.64, 0.0, 9.64, 8.45, 4.32, 0.02, -4.24, -8.36, -9.52], "expansion_along_the_normal_ang": [0.07, 0.2, 0.29, 0.32, 0.28, 0.19, 0.07, -0.01, 0.07, 0.19, 0.28, 0.32, 0.29, 0.2, 0.07], "move_to_the_side_ang": [-0.08, -0.24, -0.44, -0.62, -0.8, -0.98, -1.13, -1.2, -1.13, -0.98, -0.8, -0.62, -0.44, -0.24, -0.08], "gap_on_the_mesh_eV": [1.93, 1.74, 1.61, 1.56, 1.62, 1.76, 1.95, 2.04, 1.95, 1.76, 1.62, 1.56, 1.61, 1.74, 1.93], "shortest_distance_across_the_plane_ang": ["S–Cd 2.42", "S–Cd 2.39", "S–Cd 2.39", "S–Cd 2.40", "S–Cd 2.39", "S–Cd 2.39", "S–Cd 2.41", "S–Cd 2.54", "S–Cd 2.41", "S–Cd 2.39", "S–Cd 2.39", "S–Cd 2.40", "S–Cd 2.39", "S–Cd 2.39", "S–Cd 2.42"]}, "at_the_highest_point_r2SCAN": {"on_the_coarser_mesh_mJ_per_m2": 613, "nearest_inequivalent_atoms": [{"element": "S", "height_ang": -3.98, "neighbours_ang": "1 Cd at 2.529, 3 Cd at 2.550", "bader_charge_e": -0.93}, {"element": "Cd", "height_ang": -3.11, "neighbours_ang": "1 S at 2.518, 3 S at 2.550", "bader_charge_e": 0.96}, {"element": "S", "height_ang": -0.6, "neighbours_ang": "2 Cd at 2.396, 1 Cd at 2.518", "bader_charge_e": -0.94}, {"element": "Cd", "height_ang": 0.6, "neighbours_ang": "2 S at 2.396, 1 S at 2.512", "bader_charge_e": 0.91}, {"element": "S", "height_ang": 3.11, "neighbours_ang": "1 Cd at 2.512, 1 Cd at 2.548, 2 Cd at 2.553", "bader_charge_e": -0.94}, {"element": "Cd", "height_ang": 3.98, "neighbours_ang": "1 S at 2.530, 1 S at 2.548, 2 S at 2.553", "bader_charge_e": 0.94}], "cell_ang": [[4.156, 0.0, 0.0], [2.078, 3.599, 0.0], [-0.021, -1.212, 20.676]], "atoms_ang": ["Cd 2.099 1.212 0.348", "S 2.100 1.212 2.877", "Cd 4.178 2.412 3.746", "S 4.171 2.408 6.275", "Cd 4.169 0.007 7.138", "S 4.153 -0.002 9.656", "Cd 2.076 -0.001 10.849", "S 2.071 -0.004 13.362", "Cd 4.146 1.194 14.228", "S 4.157 1.200 16.758", "Cd 2.079 2.400 17.626", "S 2.079 2.400 20.156"]}}, "perfect_crystal_r2SCAN": {"space_group": "F-43m (216)", "unstrained_cell_to_which_the_indices_refer": {"a_ang": 5.878, "b_ang": 5.878, "c_ang": 5.878, "alpha": 90.0, "beta": 90.0, "gamma": 90.0}, "bulk_modulus_at_fixed_shape_and_sites_GPa": 61, "unstrained_gap_eV": 1.55, "atoms": [{"element": "Cd", "neighbours_ang": "4 S at 2.545", "bader_charge_e": 0.94}, {"element": "S", "neighbours_ang": "4 Cd at 2.545", "bader_charge_e": -0.94}]}, "run_times": ["r²SCAN relaxation of the perfect crystal, in the DFT code (2 atoms): 7 s on 8 vCPUs (AMD EPYC).", "a search of paths of slip on the learned potential PET-MAD (8 atoms): 40 s on 16 vCPUs (AMD EPYC).", "r²SCAN single points of the perfect crystal, in the DFT code (12 atoms): 27 s on 8 vCPUs (Intel Xeon).", "r²SCAN relaxations and single points along a slip, in the DFT code, 3 runs (12 atoms): 98 to 543 s each on 16 vCPUs (AMD EPYC, Intel Xeon).", "HSE06 single points on r²SCAN's structures, in the DFT code (12 atoms): 221 s on 16 vCPUs (AMD EPYC 9755).", "PBEsol search for the perfect crystal's volume, in the DFT code (2 atoms): 15 s on 8 vCPUs (Intel Xeon).", "PBEsol single points on r²SCAN's structures, in the DFT code (12 atoms): 90 s on 16 vCPUs (Intel Xeon).", "LDA search for the perfect crystal's volume, in the DFT code (2 atoms): 14 s on 8 vCPUs (Intel Xeon).", "LDA single points on r²SCAN's structures, in the DFT code (12 atoms): 37 s on 16 vCPUs (Intel Xeon)."]}